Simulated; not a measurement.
{"material": "Fm-3m LuS(100) on R-3m BaGeF₆(01-12)", "family": "metals on semiconductors and insulators", "design": {"substrate": "BaGeF6", "film": "LuS", "fit": 1}, "method": "One abrupt interface between two stoichiometric slabs in vacuum, at 0 K, with the film strained to the substrate. Indices are on the axes of each space group's standard setting. Each crystal was relaxed beforehand in r²SCAN+rVV10 in VASP. The learned potential PET-MAD ranked its faces and endings, and with D3 chose the arrangement, and but for magnetic metals and some other magnets set the film's thinning and inner displacements and each slab's far face, which DFT holds as they are. r²SCAN+rVV10 in our DFT code (PAW, 480 eV, dipole correction) relaxed up to 6 Å on each side of the interface, and the same atoms of each slab alone, for up to three pairs of endings. The values are those of the pair with the highest work of separation less the cost of its two cuts, which is the potential's less what the bare slabs gain in DFT. Band edges are those of the unstrained bulk crystals in HSE06, plus any spin–orbit shift from r²SCAN in VASP, lined up by the atoms' potentials in each slab's middle, and followed to the interface along any field there.", "check_against_measurements": {"summary": "The barriers were compared with published measurements on 249 pairs, whatever face was measured and with a pair's two barriers related by its measured gap, and were 0.45 eV off for electrons and 0.53 for holes (root mean square), with the largest misses on wide gaps. Their differences between two substrates under one metal beat predicting none, though for electrons only narrowly without the gaps of over 5 eV, but those between two metals on one substrate didn't: they were 0.44 eV off against 0.38, though 70% of those measured at 0.2 eV or more had the right sign. The works were compared with those of 62 pairs, mostly from liquid drops on ceramics or glass and then raised by 28% (the median by which the solid metals' calculated surface energies exceed their liquids' measured surface tensions), and were 0.76 J/m² too high on average, most of all on nitrides, SiC and diamond, and their differences were worse than predicting none (1.04 against 0.54 J/m²). The dipole is unchecked. Where two metals' barriers were calculated to differ by 0.65 eV or more, the measured difference was typically a third of that, so a ranking of metals is the calculation's, and may not hold in real contacts. The 25 electron barriers that were calculated at 0.6 eV or less, with 1.5 eV or more for holes, were 0.5 eV too low on average. About a fifth of the library was added after this comparison: most of its magnets, ordered alloys and semimetals, every crystal of over 24 atoms, and those with Pr, Nd or a noble gas. Eleven electron barriers with those metals, seven of them Cr's, were then 0.77 eV off, or 0.43 without Cr on BN, which was 2.2 eV too low. Three more were stopped unfinished.", "properties": {"electron barrier": {"bar": "missed, with an error in a change of substrate of 0.63 eV, against a bar of 0.40 and 1.31 for predicting no change", "least_change_taken_as_resolved": "0.65 eV"}, "hole barrier": {"bar": "missed, with an error in a change of substrate of 0.80 eV, against a bar of 0.40 and 1.71 for predicting no change", "least_change_taken_as_resolved": "0.8 eV"}}, "failed": {"a barrier's change between two metals on one substrate": "an error of 0.44 eV, against a bar of 0.40 and 0.38 for predicting no change", "work of separation": "an error in a change of 1.04 J/m², against a bar of 0.45 and 0.54 for predicting no change"}}, "known_limit": "Against measurements of liquid metals on crystals with a gap, this method's works of separation did worse than predicting no change. They are those of ideal, clean faces, and can be many times the measured ones, above all on diamond, SiC and nitrides. Where our DFT code holds a lanthanide's 4f shell in the core, it uses pslibrary's PAW files with an added f projector. That projector was set by agreement with VASP, so a repeat in VASP isn't wholly independent.", "warnings": ["The 4f electrons of Lu are held in the core, as for a trivalent atom, by pslibrary's PAW files with an added f projector that was set by agreement with VASP.", "Nothing tests how far the two crystals would react in time, or whether this interface could be grown. Other faces, endings or oxygen contents can give very different values."], "caution": "Some of these results are doubtful; see the notes after them.", "substrate": {"formula": "BaGeF6", "space_group": "R-3m", "lattice_lengths_A": [7.271, 7.271, 7.058], "face": "(01-12)", "cells_in_the_ending": 1, "outer_planes_before_relaxing": "F, F₂ at 1.1 Å, BaGe at 1.6 Å, F₂ at 2.2 Å (the cut goes through a plane of F₂, and leaves it partly filled, with F)", "on_the_relaxed_bare_face": "each element's outermost atom lies at a depth of 0.0 Å for F, 1.5 Å for Ge and 1.8 Å for Ba", "hse06_gap_eV": 8.56, "r2scan_rvv10_gap_without_spin_orbit_coupling_eV": 7.0, "spin_orbit_coupling_included": true, "bare_ionisation_energy_eV": 10.54, "bare_electron_affinity_eV": 1.99}, "film": {"formula": "LuS", "space_group": "Fm-3m", "lattice_lengths_A": [5.339, 5.339, 5.339], "face": "(100)", "cells_in_the_ending": 1, "outer_planes_before_relaxing": "LuS, LuS at 2.7 Å", "on_the_relaxed_bare_face": "each element's outermost atom lies at a depth of 0.0 Å for S and 0.5 Å for Lu", "note": "The lattice lengths are the unstrained crystal's, and the bare levels the strained film's.", "bare_work_function_eV": 2.72}, "fit": "8 cells of LuS(100) on 3 of BaGeF₆(01-12), with [011] along [2-1-10], in 105.0 Å² and 224 atoms; the film is strained by −3.7% and −4.4% in the plane and +0.3% along its normal", "values": {"electron_barrier_eV": 0.55, "hole_barrier_eV": 8.0, "work_of_separation_J_per_m2": 0.45, "shortest_distance_across_A": 2.26, "interface_dipole_eV": 0.18}, "standard_errors": {}, "definitions": {"electron_barrier_eV": "The substrate's conduction edge less the Fermi level.", "hole_barrier_eV": "The Fermi level less the substrate's valence edge.", "work_of_separation_J_per_m2": "The energy to part the interface into two relaxed slabs, with the film still strained.", "shortest_distance_across_A": "The shortest distance between an atom of the substrate and one of the film.", "interface_dipole_eV": "How far joining raises the film's levels against the substrate's, from where a common vacuum level puts them."}, "search": ["the learned potential PET-MAD, with D3's dispersion, relaxed 32 placings, and has a work of separation of 0.85 J/m² for this one", "BaGeF₆ ends, before relaxing and in one cell of its face, in F, F₂ at 1.1 Å, BaGe at 1.6 Å, F₂ at 2.2 Å (the cut goes through a plane of F₂, and leaves it partly filled, with F)", "LuS ends, before relaxing and in one cell of its face, in LuS, LuS at 2.7 Å"], "other_endings": [], "bonding": "shortest distance across 2.26 Å (Lu–F, the film's atom first); contacts within 1.17 times their covalent radii and 0.7 Å of both atoms' shortest: Lu–F 3.8 per nm² at 2.26–2.33 Å, Lu–Ba 3.8 per nm² at 4.10–4.65 Å", "structure": {"cell_A": [[0.0, 7.271, 0.0], [-14.436, 0.0, 0.0], [0.0, 0.0, 46.08]], "symbols": "F F F Ba Ge F F F F F F Ba Ge F F F F F F Ba Ge F F F F F F Ba Ge F F F F F F Ba Ge F F F F F F Ba Ge F F F F F F Ba Ge F F F F F F Ba Ge F F F F F F Ba Ge F F F F F F Ba Ge F F F F F F Ba Ge F F F F F F Ba Ge F F F F F F Ba Ge F F F F F F Ba Ge F F F F F F Ba Ge F F F F F F Ba Ge F F F F F F Ba Ge F F F F F F Ba Ge F F F Lu S Lu S Lu S Lu S Lu S Lu S Lu S Lu S Lu S Lu S Lu S Lu S Lu S Lu S Lu S Lu S Lu S Lu S Lu S Lu S Lu S Lu S Lu S Lu S Lu S Lu S Lu S Lu S Lu S Lu S Lu S Lu S Lu S Lu S Lu S Lu S Lu S Lu S Lu S Lu S", "substrate_atoms": 144, "positions_from_the_learned_potential_A": [[-6.64, 7.27, 6.99], [-9.54, 1.36, 8.03], [-9.54, 5.89, 8.04], [-8.17, 3.63, 8.75], [-5.81, 7.27, 8.51], [-6.97, 6.01, 9.23], [-6.97, 1.25, 9.22], [-5.83, 3.63, 10.06], [-5.06, 7.27, 10.19], [-8.78, 4.87, 11.15], [-8.78, 2.39, 11.15], [-7.52, 7.27, 11.65], [-5.12, 3.63, 11.75], [-6.29, 2.39, 12.3], [-6.29, 4.88, 12.3], [-5.18, 0.0, 13.17], [-9.21, 3.64, 13.39], [-8.1, 1.25, 14.23], [-8.1, 6.02, 14.23], [-6.85, 3.64, 14.82], [-9.26, 0.0, 14.82], [-5.61, 6.02, 15.4], [-5.61, 1.25, 15.4], [-9.32, 3.64, 16.25], [-8.52, 0.0, 16.47], [-7.42, 4.89, 17.31], [-7.42, 2.38, 17.31], [-6.17, 0.0, 17.9], [-8.58, 3.64, 17.9], [-4.93, 2.38, 18.48], [-4.93, 4.89, 18.48], [-8.63, 0.0, 19.32], [-7.84, 3.64, 19.54], [-6.8, 1.26, 20.52], [-6.82, 6.02, 20.56], [-5.51, 3.65, 20.9], [-7.99, 0.02, 21.0], [-9.18, 6.07, 21.63], [-9.17, 1.26, 21.57], [-8.01, 3.65, 22.39], [-7.35, 0.06, 22.74], [-6.19, 4.97, 23.51], [-6.1, 2.48, 23.49], [-9.78, 0.12, 23.95], [-7.33, 3.68, 24.05], [-8.34, 2.31, 24.61], [-8.5, 4.95, 24.57], [-6.53, 3.71, 25.73], [-1.83, 7.27, 6.99], [-4.73, 1.36, 8.03], [-4.73, 5.89, 8.04], [-3.36, 3.63, 8.75], [-0.99, 7.27, 8.51], [-2.16, 6.01, 9.23], [-2.16, 1.25, 9.22], [-1.01, 3.63, 10.06], [-0.25, 7.27, 10.19], [-3.97, 4.87, 11.15], [-3.97, 2.39, 11.15], [-2.71, 7.27, 11.65], [-0.31, 3.63, 11.75], [-1.47, 2.39, 12.3], [-1.47, 4.88, 12.3], [-0.37, 0.0, 13.17], [-4.39, 3.64, 13.39], [-3.29, 1.25, 14.23], [-3.29, 6.02, 14.23], [-2.04, 3.64, 14.82], [-4.45, 0.0, 14.82], [-0.8, 6.02, 15.4], [-0.8, 1.25, 15.4], [-4.5, 3.64, 16.25], [-3.71, 0.0, 16.47], [-2.61, 4.89, 17.31], [-2.61, 2.38, 17.31], [-1.36, 0.0, 17.9], [-3.77, 3.64, 17.9], [-0.11, 2.38, 18.48], [-0.11, 4.89, 18.48], [-3.82, 0.0, 19.32], [-3.03, 3.64, 19.54], [-1.94, 1.26, 20.46], [-1.94, 6.03, 20.5], [-0.69, 3.64, 20.88], [-3.12, 0.02, 20.96], [-4.28, 6.05, 21.59], [-4.27, 1.27, 21.57], [-2.93, 3.67, 22.4], [-2.43, 0.04, 22.69], [-1.22, 4.93, 23.85], [-1.25, 2.42, 23.87], [-4.95, 0.07, 23.86], [-2.52, 3.69, 24.15], [-3.68, 2.36, 24.5], [-3.67, 5.02, 24.47], [-2.14, 3.7, 25.93], [-11.45, 7.27, 6.99], [-14.35, 1.36, 8.03], [-14.36, 5.89, 8.04], [-12.98, 3.63, 8.75], [-10.62, 7.27, 8.51], [-11.79, 6.01, 9.23], [-11.79, 1.25, 9.22], [-10.64, 3.63, 10.06], [-9.87, 7.27, 10.19], [-13.59, 4.87, 11.15], [-13.59, 2.39, 11.15], [-12.34, 7.27, 11.65], [-9.94, 3.63, 11.75], [-11.1, 2.39, 12.3], [-11.1, 4.88, 12.3], [-10.0, 0.0, 13.17], [-14.02, 3.64, 13.39], [-12.91, 1.25, 14.23], [-12.91, 6.02, 14.23], [-11.67, 3.64, 14.82], [-14.07, 0.0, 14.82], [-10.42, 6.02, 15.4], [-10.42, 1.25, 15.4], [-14.13, 3.64, 16.25], [-13.34, 0.0, 16.47], [-12.23, 4.89, 17.31], [-12.23, 2.38, 17.31], [-10.99, 0.0, 17.9], [-13.39, 3.64, 17.9], [-9.74, 2.38, 18.48], [-9.74, 4.89, 18.48], [-13.45, 0.0, 19.32], [-12.66, 3.64, 19.54], [-11.6, 1.28, 20.45], [-11.58, 6.02, 20.47], [-10.29, 3.65, 20.83], [-12.74, 0.01, 20.95], [-13.87, 6.02, 21.62], [-13.91, 1.25, 21.58], [-13.17, 3.43, 23.23], [-12.04, 0.04, 22.65], [-11.61, 5.14, 24.32], [-10.72, 2.83, 23.38], [-0.08, 0.07, 23.89], [-11.98, 3.38, 24.54], [-12.31, 1.61, 24.89], [-13.26, 3.78, 25.81], [-10.67, 3.38, 25.85], [-13.59, 3.67, 38.68], [-11.79, 5.48, 39.09], [-11.79, 5.48, 36.2], [-13.6, 3.67, 36.11], [-13.6, 3.67, 33.47], [-11.79, 5.49, 33.47], [-11.79, 5.49, 30.78], [-13.6, 3.67, 30.76], [-13.59, 3.68, 28.06], [-11.78, 5.53, 27.97], [-9.99, 3.67, 38.68], [-8.18, 5.48, 39.09], [-8.18, 5.48, 36.2], [-9.99, 3.67, 36.11], [-9.99, 3.67, 33.47], [-8.18, 5.49, 33.47], [-8.17, 5.49, 30.73], [-9.98, 3.67, 30.73], [-10.01, 3.66, 28.0], [-8.21, 5.51, 27.86], [-6.38, 3.67, 38.68], [-4.57, 5.48, 39.09], [-4.57, 5.48, 36.2], [-6.38, 3.67, 36.11], [-6.38, 3.67, 33.47], [-4.57, 5.49, 33.47], [-4.57, 5.49, 30.72], [-6.37, 3.67, 30.72], [-6.39, 3.67, 27.97], [-4.57, 5.51, 27.83], [-2.77, 3.67, 38.68], [-0.96, 5.48, 39.09], [-0.96, 5.48, 36.2], [-2.77, 3.67, 36.11], [-2.77, 3.67, 33.47], [-0.96, 5.49, 33.47], [-0.97, 5.49, 30.75], [-2.77, 3.67, 30.76], [-2.75, 3.66, 28.08], [-0.94, 5.53, 27.92], [-13.59, 0.03, 38.68], [-11.79, 1.85, 39.09], [-11.79, 1.85, 36.2], [-13.6, 0.03, 36.11], [-13.6, 0.03, 33.47], [-11.79, 1.85, 33.47], [-11.79, 1.84, 30.81], [-13.6, 0.03, 30.9], [-13.59, 0.03, 28.39], [-11.8, 1.82, 28.08], [-9.99, 0.03, 38.68], [-8.18, 1.85, 39.09], [-8.18, 1.85, 36.2], [-9.99, 0.03, 36.11], [-9.99, 0.03, 33.47], [-8.18, 1.85, 33.47], [-8.17, 1.84, 30.73], [-9.98, 0.03, 30.89], [-9.98, 0.03, 28.38], [-8.2, 1.82, 27.86], [-6.38, 0.03, 38.68], [-4.57, 1.85, 39.09], [-4.57, 1.85, 36.2], [-6.38, 0.03, 36.11], [-6.38, 0.03, 33.47], [-4.57, 1.85, 33.47], [-4.57, 1.84, 30.71], [-6.37, 0.03, 30.87], [-6.38, 0.03, 28.34], [-4.57, 1.82, 27.82], [-2.77, 0.03, 38.68], [-0.96, 1.85, 39.09], [-0.96, 1.85, 36.2], [-2.77, 0.03, 36.11], [-2.77, 0.03, 33.47], [-0.96, 1.85, 33.47], [-0.97, 1.84, 30.75], [-2.77, 0.03, 30.87], [-2.77, 0.03, 28.33], [-0.93, 1.8, 27.9]], "relaxed_positions_A": [[-6.64, 7.27, 6.99], [-9.54, 1.36, 8.03], [-9.54, 5.89, 8.04], [-8.17, 3.63, 8.75], [-5.81, 7.27, 8.51], [-6.97, 6.01, 9.23], [-6.97, 1.25, 9.22], [-5.83, 3.63, 10.06], [-5.06, 7.27, 10.19], [-8.78, 4.87, 11.15], [-8.78, 2.39, 11.15], [-7.52, 7.27, 11.65], [-5.12, 3.63, 11.75], [-6.29, 2.39, 12.3], [-6.29, 4.88, 12.3], [-5.18, 0.0, 13.17], [-9.21, 3.64, 13.39], [-8.1, 1.25, 14.23], [-8.1, 6.02, 14.23], [-6.85, 3.64, 14.82], [-9.26, 0.0, 14.82], [-5.61, 6.02, 15.4], [-5.61, 1.25, 15.4], [-9.32, 3.64, 16.25], [-8.52, 0.0, 16.47], [-7.42, 4.89, 17.31], [-7.42, 2.38, 17.31], [-6.17, 0.0, 17.9], [-8.58, 3.64, 17.9], [-4.93, 2.38, 18.48], [-4.93, 4.89, 18.48], [-8.63, 0.0, 19.32], [-7.84, 3.64, 19.54], [-6.78, 1.26, 20.44], [-6.79, 6.03, 20.47], [-5.49, 3.65, 21.03], [-7.96, 0.02, 21.01], [-9.13, 6.04, 21.6], [-9.15, 1.25, 21.54], [-7.97, 3.61, 22.35], [-7.29, 0.06, 22.69], [-6.19, 4.96, 23.44], [-6.07, 2.47, 23.46], [-9.77, 0.09, 24.1], [-7.32, 3.67, 24.05], [-8.32, 2.28, 24.56], [-8.52, 4.92, 24.48], [-6.51, 3.73, 25.67], [-1.83, 7.27, 6.99], [-4.73, 1.36, 8.03], [-4.73, 5.89, 8.04], [-3.36, 3.63, 8.75], [-0.99, 7.27, 8.51], [-2.16, 6.01, 9.23], [-2.16, 1.25, 9.22], [-1.01, 3.63, 10.06], [-0.25, 7.27, 10.19], [-3.97, 4.87, 11.15], [-3.97, 2.39, 11.15], [-2.71, 7.27, 11.65], [-0.31, 3.63, 11.75], [-1.47, 2.39, 12.3], [-1.47, 4.88, 12.3], [-0.37, 0.0, 13.17], [-4.39, 3.64, 13.39], [-3.29, 1.25, 14.23], [-3.29, 6.02, 14.23], [-2.04, 3.64, 14.82], [-4.45, 0.0, 14.82], [-0.8, 6.02, 15.4], [-0.8, 1.25, 15.4], [-4.5, 3.64, 16.25], [-3.71, 0.0, 16.47], [-2.61, 4.89, 17.31], [-2.61, 2.38, 17.31], [-1.36, 0.0, 17.9], [-3.77, 3.64, 17.9], [-0.11, 2.38, 18.48], [-0.11, 4.89, 18.48], [-3.82, 0.0, 19.32], [-3.03, 3.64, 19.54], [-1.94, 1.26, 20.41], [-1.92, 6.04, 20.43], [-0.65, 3.64, 21.06], [-3.1, 0.01, 20.99], [-4.25, 6.04, 21.57], [-4.26, 1.26, 21.56], [-2.98, 3.63, 22.33], [-2.37, 0.03, 22.65], [-1.24, 4.9, 23.68], [-1.22, 2.43, 23.7], [-4.94, 0.04, 24.04], [-2.52, 3.66, 24.09], [-3.63, 2.31, 24.41], [-3.68, 4.98, 24.37], [-2.11, 3.69, 25.82], [-11.45, 7.27, 6.99], [-14.35, 1.36, 8.03], [-14.36, 5.89, 8.04], [-12.98, 3.63, 8.75], [-10.62, 7.27, 8.51], [-11.79, 6.01, 9.23], [-11.79, 1.25, 9.22], [-10.64, 3.63, 10.06], [-9.87, 7.27, 10.19], [-13.59, 4.87, 11.15], [-13.59, 2.39, 11.15], [-12.34, 7.27, 11.65], [-9.94, 3.63, 11.75], [-11.1, 2.39, 12.3], [-11.1, 4.88, 12.3], [-10.0, 0.0, 13.17], [-14.02, 3.64, 13.39], [-12.91, 1.25, 14.23], [-12.91, 6.02, 14.23], [-11.67, 3.64, 14.82], [-14.07, 0.0, 14.82], [-10.42, 6.02, 15.4], [-10.42, 1.25, 15.4], [-14.13, 3.64, 16.25], [-13.34, 0.0, 16.47], [-12.23, 4.89, 17.31], [-12.23, 2.38, 17.31], [-10.99, 0.0, 17.9], [-13.39, 3.64, 17.9], [-9.74, 2.38, 18.48], [-9.74, 4.89, 18.48], [-13.45, 0.0, 19.32], [-12.66, 3.64, 19.54], [-11.58, 1.28, 20.37], [-11.56, 6.03, 20.38], [-10.28, 3.66, 20.94], [-12.71, 0.01, 20.96], [-13.83, 6.01, 21.6], [-13.89, 1.24, 21.57], [-13.07, 3.5, 23.1], [-11.95, 0.04, 22.6], [-11.57, 5.16, 24.22], [-10.67, 2.83, 23.35], [-0.05, 0.05, 24.05], [-11.95, 3.42, 24.51], [-12.33, 1.65, 24.77], [-13.26, 3.8, 25.7], [-10.64, 3.41, 25.77], [-13.57, 3.66, 38.51], [-11.77, 5.48, 38.92], [-11.77, 5.48, 36.03], [-13.57, 3.66, 35.94], [-13.57, 3.66, 33.3], [-11.77, 5.48, 33.3], [-11.77, 5.49, 30.59], [-13.58, 3.66, 30.64], [-13.56, 3.68, 28.01], [-11.76, 5.52, 27.82], [-9.96, 3.66, 38.51], [-8.16, 5.48, 38.92], [-8.16, 5.48, 36.03], [-9.97, 3.66, 35.94], [-9.96, 3.66, 33.3], [-8.16, 5.48, 33.3], [-8.15, 5.48, 30.54], [-9.96, 3.66, 30.63], [-10.01, 3.65, 27.97], [-8.19, 5.5, 27.74], [-6.36, 3.66, 38.51], [-4.55, 5.48, 38.92], [-4.55, 5.48, 36.03], [-6.36, 3.66, 35.94], [-6.36, 3.66, 33.3], [-4.55, 5.48, 33.3], [-4.55, 5.48, 30.5], [-6.35, 3.66, 30.61], [-6.37, 3.67, 27.93], [-4.54, 5.51, 27.67], [-2.75, 3.66, 38.51], [-0.94, 5.48, 38.92], [-0.94, 5.48, 36.03], [-2.75, 3.66, 35.94], [-2.75, 3.66, 33.3], [-0.94, 5.48, 33.3], [-0.95, 5.48, 30.56], [-2.75, 3.66, 30.64], [-2.72, 3.66, 28.0], [-0.92, 5.52, 27.78], [-13.57, 0.02, 38.51], [-11.77, 1.84, 38.92], [-11.77, 1.84, 36.03], [-13.57, 0.03, 35.94], [-13.57, 0.03, 33.3], [-11.77, 1.84, 33.3], [-11.77, 1.84, 30.63], [-13.58, 0.03, 30.71], [-13.56, 0.02, 28.19], [-11.79, 1.81, 27.93], [-9.96, 0.02, 38.51], [-8.16, 1.84, 38.92], [-8.16, 1.84, 36.03], [-9.97, 0.03, 35.94], [-9.96, 0.03, 33.3], [-8.16, 1.84, 33.3], [-8.15, 1.84, 30.55], [-9.96, 0.03, 30.71], [-9.97, 0.03, 28.19], [-8.18, 1.83, 27.76], [-6.36, 0.02, 38.51], [-4.55, 1.84, 38.92], [-4.55, 1.84, 36.03], [-6.36, 0.03, 35.94], [-6.36, 0.03, 33.3], [-4.55, 1.84, 33.3], [-4.55, 1.84, 30.5], [-6.35, 0.03, 30.67], [-6.37, 0.03, 28.13], [-4.55, 1.82, 27.66], [-2.75, 0.02, 38.51], [-0.94, 1.84, 38.92], [-0.94, 1.84, 36.03], [-2.75, 0.03, 35.94], [-2.75, 0.03, 33.3], [-0.94, 1.84, 33.3], [-0.95, 1.84, 30.56], [-2.75, 0.03, 30.68], [-2.74, 0.03, 28.14], [-0.91, 1.81, 27.76]], "largest_force_eV_per_A": 0.049}, "notes_on_the_results": {"warnings": ["BaGeF₆'s bare levels, and so the dipole, are those of its partly filled plane, and may be far from a real surface's. So may the line-up, where the crystals hardly bond.", "The joined cell has rearranged, moving an atom of F in BaGeF₆ by 1.5 Å, and another search could end elsewhere."]}, "run_times": ["structure search with the learned potential PET-MAD and D3 (224 atoms): 952 s on 16 vCPUs (AMD EPYC).", "r²SCAN+rVV10 potentials and edges of a bulk crystal in our DFT code (8 atoms): 5 s on 16 vCPUs (AMD EPYC).", "HSE06 band edges of a bulk crystal in our DFT code (8 atoms): 10 s on 16 vCPUs (Intel Xeon).", "r²SCAN+rVV10 relaxation of a slab in our DFT code, 3 runs (80 to 224 atoms): 896 to 5,851 s each on 16 vCPUs (Intel Xeon).", "r²SCAN+rVV10 single point of a slab in our DFT code (224 atoms): 1,474 s on 60 vCPUs (Intel Xeon).", "r²SCAN+rVV10 relaxation of a slab in our DFT code (144 atoms): 127 s on 16 vCPUs (Intel Xeon).", "r²SCAN+rVV10 single point of a slab in our DFT code (144 atoms): 228 s on 16 vCPUs (Intel Xeon).", "r²SCAN+rVV10 single point of a slab in our DFT code (80 atoms): 216 s on 16 vCPUs (Intel Xeon)."]}